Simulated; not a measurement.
{"material": "R-3c Al₂O₃(01-12) on Pnma GdAlO₃(110)", "family": "junctions of semiconductors and insulators", "design": {"substrate": "GdAlO3", "film": "Al2O3", "fit": 1}, "method": "One abrupt interface between two stoichiometric slabs in vacuum, at 0 K, with the film strained to the substrate. Indices are on the axes of each space group's standard setting. Each crystal was relaxed beforehand in r²SCAN+rVV10 in VASP. The learned potential PET-MAD ranked its faces and endings, and with D3 chose the arrangement, and but for magnetic metals and some other magnets set the film's thinning and inner displacements and each slab's far face, which DFT holds as they are. r²SCAN+rVV10 in our DFT code (PAW, 480 eV, dipole correction) relaxed up to 6 Å on each side of the interface, and the same atoms of each slab alone, for up to three pairs of endings. The values are those of the pair with the highest work of separation less the cost of its two cuts, which is the potential's less what the bare slabs gain in DFT. Band edges are those of the unstrained bulk crystals in HSE06, plus any spin–orbit shift from r²SCAN in VASP, lined up by the atoms' potentials in each slab's middle, and followed to the interface along any field there.", "check_against_measurements": {"summary": "The valence offsets were compared with published measurements on 103 pairs, whatever face was measured, and the conduction offsets on 40, many of them derived from measured gaps. They were 0.91 and 0.93 eV off (root mean square). Half of the valence offsets were within 0.38 eV, but 19 missed by over 1 eV, and the worst by 3.9 eV. Sorted afterwards, those with a face that is said to be made neutral by a partly filled plane, or with a warning of a field, did no better than predicting no change, and those with a gap of over 6 eV were about 1.2 eV off. The work and the dipole are unchecked. About a fifth of the library was added after this comparison: most of its magnets, ordered alloys and semimetals, every crystal of over 24 atoms, and those with Pr, Nd or a noble gas.", "properties": {"valence offset": {"bar": "missed, with a mean error in a change of 0.92 eV, against a bar of 0.35 and 1.76 for predicting no change", "least_change_taken_as_resolved": "0.95 eV"}, "conduction offset": {"bar": "missed, with a mean error in a change of 0.70 eV, against a bar of 0.35 and 1.42 for predicting no change", "least_change_taken_as_resolved": "0.95 eV"}}}, "known_limit": "Where our DFT code holds a lanthanide's 4f shell in the core, it uses pslibrary's PAW files with an added f projector. That projector was set by agreement with VASP, so a repeat in VASP isn't wholly independent. Our DFT code often warns that a k-mesh, which is shifted off Γ, lacks the crystal's symmetry. For 107 bulk crystals with that warning, the HSE06 gaps were within 0.1 eV of VASP's. Its effect on the slabs is untested.", "warnings": ["The 4f electrons of Gd are held in the core, as for a trivalent atom, by pslibrary's PAW files with an added f projector that was set by agreement with VASP.", "Nothing tests how far the two crystals would react in time, or whether this interface could be grown. Other faces, endings or oxygen contents can give very different values."], "caution": "Some of these results are doubtful; see the notes after them.", "substrate": {"formula": "GdAlO3", "space_group": "Pnma", "lattice_lengths_A": [5.278, 7.403, 5.214], "face": "(110)", "cells_in_the_ending": 1, "outer_planes_before_relaxing": "GdO₂, O at 0.4 Å, Al₂ at 1.1 Å, GdO₂ at 2.0 Å (the cut goes through a plane of Gd₂O₅, and leaves it partly filled, with GdO₂)", "on_the_relaxed_bare_face": "each element's outermost atom lies at a depth of 0.0 Å for O, 0.1 Å for Gd and 1.0 Å for Al", "hse06_gap_eV": 6.84, "r2scan_rvv10_gap_without_spin_orbit_coupling_eV": 5.81, "spin_orbit_coupling_included": true, "bare_ionisation_energy_eV": 7.55, "bare_electron_affinity_eV": 0.71}, "film": {"formula": "Al2O3", "space_group": "R-3c", "lattice_lengths_A": [4.749, 4.749, 12.952], "face": "(01-12)", "cells_in_the_ending": 1, "outer_planes_before_relaxing": "O₂, Al₂ at 0.4 Å, O₂ at 1.1 Å, Al₂ at 1.8 Å", "on_the_relaxed_bare_face": "each element's outermost atom lies at a depth of 0.0 Å for O and 0.4 Å for Al", "note": "The lattice lengths are the unstrained crystal's, and the bare levels the strained film's.", "hse06_gap_eV": 8.2, "r2scan_rvv10_gap_without_spin_orbit_coupling_eV": 7.18, "spin_orbit_coupling_included": false, "bare_ionisation_energy_eV": 8.23, "bare_electron_affinity_eV": 0.04}, "fit": "2 cells of Al₂O₃(01-12) on 1 of GdAlO₃(110), with [01-1-1] along [001], in 47.4 Å² and 190 atoms; the film is strained by +1.9% and −4.3% in the plane and +1.3% along its normal", "values": {"valence_offset_eV": 0.08, "conduction_offset_eV": 1.44, "work_of_separation_J_per_m2": 2.31, "shortest_distance_across_A": 1.78, "interface_dipole_eV": 0.76, "alignment": "between types I and II, as the two valence edges are nearly level"}, "standard_errors": {}, "definitions": {"valence_offset_eV": "The film's valence edge less the substrate's.", "conduction_offset_eV": "The film's conduction edge less the substrate's.", "work_of_separation_J_per_m2": "The energy to part the interface into two relaxed slabs, with the film still strained.", "shortest_distance_across_A": "The shortest distance between an atom of the substrate and one of the film.", "interface_dipole_eV": "How far joining raises the film's levels against the substrate's, from where a common vacuum level puts them."}, "search": ["the learned potential PET-MAD, with D3's dispersion, relaxed 32 placings of 2 pairs of endings, and has a work of separation of 2.37 J/m² for this one", "GdAlO₃ ends, before relaxing and in one cell of its face, in GdO₂, O at 0.4 Å, Al₂ at 1.1 Å, GdO₂ at 2.0 Å (the cut goes through a plane of Gd₂O₅, and leaves it partly filled, with GdO₂)", "Al₂O₃ ends, before relaxing and in one cell of its face, in O₂, Al₂ at 0.4 Å, O₂ at 1.1 Å, Al₂ at 1.8 Å", "the potential has no spin, and was given Y in place of Gd"], "other_endings": ["in the same DFT with GdAlO₃ ending in GdO₂, O at 0.5 Å, Al₂ at 1.2 Å, GdO₂ at 2.1 Å (the cut goes through a plane of Gd₂O₄, and leaves it partly filled, with GdO₂), which ranks 0.34 J/m² behind: valence offset +0.08 eV, conduction offset +1.44 eV, dipole +0.90 eV and work of separation 2.02 J/m², with a bare ionisation energy of 7.42 eV for GdAlO₃ and Al–O nearest across (its joined cell's furthest atom, of O, moved 1.97 Å; less sure, for a rearranged joined cell and the start of a reaction or of mixing)"], "bonding": "shortest distance across 1.78 Å (Al–O, the film's atom first); contacts within 1.17 times their covalent radii and 0.7 Å of both atoms' shortest: Al–O 6.3 per nm² at 1.78–1.86 Å, O–Gd 8.4 per nm² at 2.25–2.77 Å", "structure": {"cell_A": [[5.214, 0.0, 0.0], [0.0, 9.092, 0.0], [0.0, 0.0, 50.4]], "symbols": "O O Gd O Al Al O Gd O O O O Gd O Al Al O Gd O O O O Gd O Al Al O Gd O O O O Gd O Al Al O Gd O O O O Gd O Al Al O Gd O O O O Gd O Al Al O Gd O O O O Gd O Al Al O Gd O O O O Gd O Al Al O Gd O O O O Gd O Al Al O Gd O O O O Al Al O O Al Al O O O O Al Al O O Al Al O O O O Al Al O O Al Al O O O O Al Al O O Al Al O O O O Al Al O O Al Al O O O O Al Al O O Al Al O O O O Al Al O O Al Al O O O O Al Al O O Al Al O O O O Al Al O O Al Al O O O O Al Al O O Al Al O O", "substrate_atoms": 90, "positions_from_the_learned_potential_A": [[2.15, 6.43, 6.81], [4.35, 8.2, 7.03], [0.06, 6.23, 7.02], [4.23, 4.19, 7.04], [0.04, 3.31, 8.11], [2.82, 7.65, 7.9], [1.37, 2.19, 8.37], [5.2, 0.27, 8.71], [0.62, 4.81, 8.89], [3.77, 6.53, 8.99], [1.12, 7.44, 8.97], [2.98, 0.07, 9.01], [2.8, 4.57, 8.91], [4.08, 2.55, 9.23], [2.53, 1.66, 9.91], [0.06, 6.21, 10.05], [1.05, 0.78, 10.71], [2.54, 7.87, 10.9], [2.14, 3.25, 10.87], [4.17, 5.0, 11.04], [1.52, 5.87, 11.14], [4.77, 7.63, 11.18], [5.14, 2.98, 11.31], [3.67, 1.04, 11.41], [5.19, 0.1, 12.13], [2.61, 4.67, 12.08], [1.49, 8.29, 12.87], [0.05, 6.28, 13.03], [0.4, 1.66, 13.14], [3.73, 3.53, 13.18], [1.12, 4.24, 13.22], [3.0, 6.11, 13.27], [2.66, 1.48, 13.38], [4.1, 8.56, 13.53], [2.61, 7.66, 14.28], [0.0, 3.11, 14.28], [1.12, 6.76, 15.02], [2.56, 4.75, 15.18], [2.21, 0.12, 15.28], [4.1, 1.99, 15.33], [1.49, 2.7, 15.37], [4.82, 4.57, 15.42], [5.16, 9.04, 15.53], [3.73, 7.03, 15.68], [0.0, 6.13, 16.43], [2.61, 1.58, 16.43], [1.49, 5.23, 17.17], [0.05, 3.21, 17.32], [0.4, 7.68, 17.43], [3.73, 0.46, 17.48], [1.12, 1.17, 17.52], [3.0, 3.04, 17.57], [2.66, 7.51, 17.68], [4.1, 5.5, 17.83], [2.61, 4.6, 18.57], [0.0, 0.05, 18.57], [1.12, 3.7, 19.32], [2.56, 1.68, 19.47], [2.21, 6.15, 19.58], [4.1, 8.02, 19.63], [1.49, 8.73, 19.67], [4.82, 1.51, 19.72], [5.16, 5.98, 19.82], [3.73, 3.96, 19.98], [0.03, 3.08, 20.75], [2.6, 7.58, 20.73], [1.56, 2.14, 21.43], [0.05, 0.21, 21.52], [0.47, 4.66, 21.64], [3.67, 6.41, 21.77], [1.05, 7.27, 21.84], [3.04, 9.03, 21.94], [2.69, 4.36, 21.95], [4.16, 2.38, 22.2], [2.61, 1.53, 22.92], [5.18, 5.99, 22.83], [1.05, 0.6, 23.57], [2.46, 7.77, 23.75], [2.14, 3.05, 23.87], [4.13, 4.72, 23.82], [1.53, 5.76, 23.92], [4.63, 7.39, 24.02], [5.04, 2.79, 24.53], [3.69, 0.81, 24.42], [5.11, 8.95, 24.7], [2.45, 4.51, 24.88], [1.0, 8.37, 25.88], [0.08, 6.12, 25.86], [0.99, 4.12, 25.9], [3.3, 5.39, 26.08], [1.43, 6.6, 43.59], [4.04, 7.42, 43.59], [2.37, 8.02, 43.18], [4.97, 5.99, 43.18], [3.42, 5.0, 42.63], [0.82, 4.47, 42.63], [1.94, 5.84, 41.85], [4.55, 3.63, 41.85], [2.73, 7.44, 41.42], [0.13, 6.58, 41.42], [4.46, 4.31, 40.12], [1.85, 5.16, 40.12], [0.07, 5.88, 39.74], [2.67, 8.14, 39.74], [1.18, 7.28, 39.02], [3.78, 6.74, 39.02], [4.9, 3.59, 38.29], [2.29, 5.88, 38.29], [0.5, 5.17, 37.94], [3.11, 4.3, 37.94], [2.21, 6.57, 36.58], [4.82, 7.45, 36.58], [3.03, 8.16, 36.23], [0.42, 5.86, 36.23], [4.14, 5.01, 35.5], [1.53, 4.46, 35.5], [2.65, 5.86, 34.77], [0.04, 3.61, 34.77], [3.47, 7.44, 34.42], [0.86, 6.58, 34.42], [5.18, 4.3, 33.06], [2.57, 5.17, 33.06], [0.78, 5.88, 32.71], [3.39, 8.14, 32.71], [1.89, 7.29, 31.99], [4.49, 6.74, 32.01], [0.4, 3.57, 31.24], [3.0, 5.91, 31.27], [1.19, 5.15, 30.9], [3.83, 4.32, 30.93], [2.94, 6.54, 29.57], [0.3, 7.42, 29.6], [3.78, 8.11, 29.16], [1.05, 5.81, 29.19], [4.79, 4.89, 28.32], [2.21, 4.4, 28.47], [3.17, 5.89, 27.77], [0.72, 3.44, 27.57], [4.21, 7.38, 27.42], [1.48, 6.54, 27.55], [1.43, 2.05, 43.59], [4.04, 2.87, 43.59], [2.37, 3.48, 43.18], [4.97, 1.45, 43.18], [3.42, 0.45, 42.63], [0.82, 9.02, 42.63], [1.94, 1.3, 41.85], [4.55, 8.18, 41.85], [2.73, 2.89, 41.42], [0.13, 2.04, 41.42], [4.46, 8.86, 40.12], [1.85, 0.62, 40.12], [0.07, 1.34, 39.74], [2.67, 3.59, 39.74], [1.18, 2.74, 39.02], [3.78, 2.19, 39.02], [4.9, 8.14, 38.29], [2.29, 1.34, 38.29], [0.5, 0.63, 37.94], [3.11, 8.85, 37.94], [2.21, 2.03, 36.58], [4.82, 2.9, 36.58], [3.03, 3.61, 36.23], [0.42, 1.32, 36.23], [4.14, 0.46, 35.5], [1.53, 9.01, 35.5], [2.65, 1.32, 34.77], [0.04, 8.16, 34.77], [3.47, 2.9, 34.42], [0.86, 2.03, 34.42], [5.18, 8.85, 33.06], [2.57, 0.63, 33.06], [0.78, 1.34, 32.71], [3.39, 3.59, 32.71], [1.9, 2.73, 31.97], [4.5, 2.19, 31.98], [0.4, 8.14, 31.25], [3.01, 1.32, 31.24], [1.23, 0.63, 30.88], [3.83, 8.85, 30.89], [2.98, 2.05, 29.54], [0.26, 2.88, 29.5], [3.7, 3.69, 29.27], [1.15, 1.33, 29.14], [4.88, 0.45, 28.39], [2.31, 8.99, 28.43], [3.35, 1.4, 27.76], [0.79, 8.18, 27.72], [4.34, 2.58, 26.84], [1.67, 1.96, 27.41]], "relaxed_positions_A": [[2.15, 6.43, 6.81], [4.35, 8.2, 7.03], [0.06, 6.23, 7.02], [4.23, 4.19, 7.04], [0.04, 3.31, 8.11], [2.82, 7.65, 7.9], [1.37, 2.19, 8.37], [5.2, 0.27, 8.71], [0.62, 4.81, 8.89], [3.77, 6.53, 8.99], [1.12, 7.44, 8.97], [2.98, 0.07, 9.01], [2.8, 4.57, 8.91], [4.08, 2.55, 9.23], [2.53, 1.66, 9.91], [0.06, 6.21, 10.05], [1.05, 0.78, 10.71], [2.54, 7.87, 10.9], [2.14, 3.25, 10.87], [4.17, 5.0, 11.04], [1.52, 5.87, 11.14], [4.77, 7.63, 11.18], [5.14, 2.98, 11.31], [3.67, 1.04, 11.41], [5.19, 0.1, 12.13], [2.61, 4.67, 12.08], [1.49, 8.29, 12.87], [0.05, 6.28, 13.03], [0.4, 1.66, 13.14], [3.73, 3.53, 13.18], [1.12, 4.24, 13.22], [3.0, 6.11, 13.27], [2.66, 1.48, 13.38], [4.1, 8.56, 13.53], [2.61, 7.66, 14.28], [0.0, 3.11, 14.28], [1.12, 6.76, 15.02], [2.56, 4.75, 15.18], [2.21, 0.12, 15.28], [4.1, 1.99, 15.33], [1.49, 2.7, 15.37], [4.82, 4.57, 15.42], [5.16, 9.04, 15.53], [3.73, 7.03, 15.68], [0.0, 6.13, 16.43], [2.61, 1.58, 16.43], [1.49, 5.23, 17.17], [0.05, 3.21, 17.32], [0.4, 7.68, 17.43], [3.73, 0.46, 17.48], [1.12, 1.17, 17.52], [3.0, 3.04, 17.57], [2.66, 7.51, 17.68], [4.1, 5.5, 17.83], [2.61, 4.6, 18.57], [0.0, 0.05, 18.57], [1.12, 3.7, 19.32], [2.56, 1.68, 19.47], [2.21, 6.15, 19.58], [4.1, 8.02, 19.63], [1.49, 8.73, 19.67], [4.82, 1.51, 19.72], [5.16, 5.98, 19.82], [3.73, 3.96, 19.98], [0.01, 3.07, 20.76], [2.59, 7.58, 20.74], [1.53, 2.15, 21.46], [0.04, 0.19, 21.56], [0.43, 4.64, 21.67], [3.69, 6.44, 21.79], [1.07, 7.23, 21.84], [3.0, 9.04, 21.93], [2.68, 4.37, 21.97], [4.14, 2.38, 22.21], [2.61, 1.53, 22.94], [5.19, 5.99, 22.84], [1.07, 0.62, 23.61], [2.48, 7.74, 23.79], [2.17, 3.04, 23.92], [4.13, 4.74, 23.87], [1.52, 5.71, 23.91], [4.7, 7.41, 24.0], [5.06, 2.79, 24.56], [3.7, 0.79, 24.43], [5.14, 8.96, 24.73], [2.47, 4.51, 24.92], [0.99, 8.39, 25.94], [0.09, 6.13, 25.91], [1.02, 4.12, 25.95], [3.24, 5.5, 26.09], [1.42, 6.62, 43.65], [4.03, 7.45, 43.65], [2.36, 8.05, 43.24], [4.97, 6.02, 43.24], [3.42, 5.03, 42.69], [0.81, 4.5, 42.69], [1.93, 5.87, 41.91], [4.54, 3.66, 41.91], [2.73, 7.46, 41.48], [0.12, 6.61, 41.48], [4.45, 4.34, 40.18], [1.84, 5.19, 40.18], [0.06, 5.91, 39.8], [2.67, 8.16, 39.8], [1.17, 7.31, 39.08], [3.78, 6.76, 39.08], [4.89, 3.62, 38.35], [2.28, 5.91, 38.35], [0.49, 5.2, 38.0], [3.1, 4.33, 38.0], [2.21, 6.6, 36.64], [4.81, 7.47, 36.64], [3.02, 8.18, 36.29], [0.42, 5.89, 36.29], [4.14, 5.04, 35.56], [1.53, 4.49, 35.56], [2.64, 5.89, 34.83], [0.04, 3.64, 34.83], [3.46, 7.47, 34.48], [0.85, 6.6, 34.48], [5.17, 4.33, 33.12], [2.56, 5.2, 33.12], [0.77, 5.91, 32.77], [3.38, 8.16, 32.77], [1.88, 7.31, 32.05], [4.49, 6.76, 32.06], [0.39, 3.59, 31.3], [2.99, 5.93, 31.33], [1.19, 5.18, 30.95], [3.82, 4.35, 30.98], [2.93, 6.56, 29.63], [0.3, 7.45, 29.66], [3.77, 8.14, 29.22], [1.05, 5.84, 29.25], [4.79, 4.92, 28.34], [2.21, 4.43, 28.51], [3.16, 5.93, 27.81], [0.72, 3.47, 27.63], [4.2, 7.41, 27.48], [1.47, 6.58, 27.62], [1.42, 2.08, 43.65], [4.03, 2.9, 43.65], [2.36, 3.5, 43.24], [4.97, 1.47, 43.24], [3.42, 0.48, 42.69], [0.81, 9.04, 42.69], [1.93, 1.32, 41.91], [4.54, 8.2, 41.91], [2.73, 2.92, 41.48], [0.12, 2.07, 41.48], [4.45, 8.88, 40.18], [1.84, 0.65, 40.18], [0.06, 1.36, 39.8], [2.67, 3.62, 39.8], [1.17, 2.76, 39.08], [3.78, 2.22, 39.08], [4.89, 8.16, 38.35], [2.28, 1.36, 38.35], [0.49, 0.65, 38.0], [3.1, 8.88, 38.0], [2.21, 2.05, 36.64], [4.81, 2.93, 36.64], [3.02, 3.64, 36.29], [0.42, 1.35, 36.29], [4.14, 0.49, 35.56], [1.53, 9.04, 35.56], [2.64, 1.34, 34.83], [0.04, 8.18, 34.83], [3.46, 2.93, 34.48], [0.85, 2.06, 34.48], [5.17, 8.87, 33.12], [2.56, 0.65, 33.12], [0.77, 1.36, 32.77], [3.38, 3.62, 32.77], [1.89, 2.76, 32.02], [4.5, 2.22, 32.03], [0.39, 8.17, 31.31], [3.0, 1.35, 31.3], [1.22, 0.66, 30.93], [3.82, 8.87, 30.95], [2.98, 2.08, 29.59], [0.26, 2.91, 29.55], [3.7, 3.71, 29.31], [1.15, 1.35, 29.2], [4.87, 0.48, 28.45], [2.3, 9.02, 28.49], [3.34, 1.42, 27.81], [0.78, 8.22, 27.78], [4.33, 2.61, 26.88], [1.66, 1.98, 27.48]], "largest_force_eV_per_A": 0.079}, "notes_on_the_results": {"warnings": ["GdAlO₃'s bare levels, and so the dipole, are those of its partly filled plane, and may be far from a real surface's. So may the line-up, where the crystals hardly bond."]}, "run_times": ["structure search with the learned potential PET-MAD and D3 (190 atoms): 402 s on 16 vCPUs (Intel Xeon).", "r²SCAN+rVV10 potentials and edges of a bulk crystal in our DFT code (20 atoms): 5 s on 16 vCPUs (AMD EPYC).", "HSE06 band edges of a bulk crystal in our DFT code (20 atoms): 28 s on 16 vCPUs (AMD EPYC).", "r²SCAN+rVV10 potentials and edges of a bulk crystal in our DFT code (10 atoms): 8 s on 16 vCPUs (AMD EPYC).", "HSE06 band edges of a bulk crystal in our DFT code (10 atoms): 20 s on 16 vCPUs (Intel Xeon).", "r²SCAN+rVV10 relaxation of a slab in our DFT code, 5 runs (90 to 190 atoms): 247 to 3,841 s each on 16 vCPUs (AMD EPYC, Intel Xeon).", "r²SCAN+rVV10 single point of a slab in our DFT code, 4 runs (90 to 190 atoms): 142 to 666 s each on 16 vCPUs (AMD EPYC, Intel Xeon).", "r²SCAN+rVV10 relaxation of a slab in our DFT code (100 atoms): 81 s on 16 vCPUs (AMD EPYC).", "r²SCAN+rVV10 single point of a slab in our DFT code (100 atoms): 60 s on 16 vCPUs (AMD EPYC)."]}